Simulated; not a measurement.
{"film": "amorphous In–Ga–Zn oxide (In:Ga:Zn = 2:1:3)", "defect": "an added O₂ molecule", "series": "O₂ molecules in amorphous In–Ga–Zn oxide (In:Ga:Zn = 2:1:3), from site to site", "method": "Plane-wave PAW DFT in our DFT code, at the one k-point (¼, ¼, ¼) and at the film's own fixed lattice. r²SCAN found the structures, with the middle of a smooth cutoff at 330 eV in the searches and then at 540 eV. HSE06, DD-PBE0 and HISS are single points at those structures, at 510 eV. DD-PBE0 has 1/ε∞ = 0.26 of exact exchange, by the film's calculated ε∞, and HISS is a double range-separated hybrid. An even number of electrons was relaxed without spin, and then tested for a lower magnetic state in r²SCAN, but not in the hybrids. \"HSE06, relaxed\" is no single point, but has each structure converged again in HSE06. At each charge DFT relaxed starting structures about the site. Where a first round of those gave a form of the wanted sort, with an even number of electrons, a learned potential proposed more. The lowest form of that sort was taken, which needn't be the lowest in the cell. Where hops were searched, it then settled, step by step, into any lower minimum that it reaches with its charge kept, either over less than 0.2 eV or, if that minimum is no hop away, by a way no higher than its lowest hop. The film wasn't annealed about it. The two added O stay bonded: as a molecule at 0, a superoxide at −1 and a peroxide at −2. Unlike other even forms, the molecule was relaxed with spin, as a triplet, and has to keep at least 1.4 of its spin of 2 on its own atoms. Two separate added O may lie lower, and so may the charge −4, as two oxide ions. The first starts lay within about 3.5 Å of the chosen O, and were followed wherever they relaxed to. No dispersion correction was added, which would lower a molecule's energy in the film. Its turning and rattling are treated as harmonic vibrations, which is crude in a wide void. A hop moves the defect by over 1.5 Å, or changes which anions are bonded to each other. It keeps its charge all the way, and in r²SCAN has a barrier back of at least 0.15 eV. Ways on which the charge leaves for a band weren't aimed at, and don't count. A hop may only cross the void that it's in, and leaving that can take several times as much, so the lowest doesn't show how mobile it is. It starts beside its cell's widest void, so the barriers to leaving that are probably higher than those between narrower places. Only the triplet's moves to other voids were aimed at, and at most sites only to those in which the molecule has at least 1.6 of its spin. That shuts out narrow voids, and any where it shares its spin with the film's O. A way counts if it keeps 1.4 at every minimum, though it may have less at a saddle. Splitting, or bonding to the film's O as a singlet, may be easier. A hop's barrier is r²SCAN's highest saddle over the start, with no zero-point energy or correction for images. Where it has several, those within 0.1 eV of that one were tested too, and some lower ones, as where its prefactor is large. Its rate adds the waiting time over any of them that lengthens the wait by a quarter or more in some method. An untested one may still be the slowest. A rate is along that one way, and counts no time in any minimum but the start. A hop's end may fall further. A single hop may be undone, so these aren't the activation energies of diffusion. Climbing-image nudged elastic bands (NEBs) ran towards the likeliest neighbouring minima. A saddle was sought at each hump, and any that converged was relaxed down both sides, until saddles, or NEBs with no hump, joined the two ends, or a few rounds had run. The lowest hops found are given, with each sort of end in turn. Rates are from harmonic transition-state theory with quantum modes and no thermal expansion, times Skodje and Truhlar's tunnelling factor for a parabolic barrier. A prefactor is one saddle's rate divided by exp(−barrier/kT), so it includes the zero-point energy, which the barrier leaves out. Every method's rate has r²SCAN's prefactor, in which any other mode within 15 cm⁻¹ of zero counts as 15. The modes are the whole cell's, at the lower cutoff. Structures and charges are r²SCAN's. A way that was still unjoined after a few rounds of NEBs was dropped, unless those put it under every joined hop, in which case more were run. In, Ga and Zn count as bonded to O, F or N within 2.65, 2.35 and 2.5 Å, and to Cl within 0.35 more. Two anions are bonded within 2.1 Å, or 2.3 with Cl. A metal's count of O leaves out an added O₂. Its bond to O is broken or made if it passes that length by 0.15 Å on both sides.", "film's_making": "The film is modelled by 7 cubic, periodic and stoichiometric cells of 162 atoms, with no surface and no hydrogen of their own. A learned potential cooled each from a melt, at 10 K/ps from 1,900 to 700 K, at no pressure. 3 more of this film's cells were dropped for beginning to crystallise. r²SCAN relaxed the cells to zero pressure, though a cube keeps a shear stress of about 1 GPa, and aged them: it put a vacancy (neutral, and +2) or a proton at each O, or a hydride beside each metal atom, relaxed, undid that and relaxed again, and kept any form that was over 0.04 eV lower with no O–O or metal–metal bond. A wider search can still find lower ones. A sputtered or ALD film isn't made so, and its structure may differ.", "known_errors": "At 14 sites of seven such defects in two compositions, r²SCAN's search was repeated with about twice the starts and paths. Two, of F and Cl in an O's place, found lower starts and hadn't ended. Of the others' 14 lowest barriers, eight stayed within 0.05 eV, and six fell, by 3 to 23%, so a lower hop is often missed. Converged again in cells four times as large, in r²SCAN at the lower cutoff, 13 barriers moved by 0.06 eV (root mean square; 4% of their mean), and one of them by about 20%. Another, which moves 26 atoms, didn't converge there. At the same structures, 94 r²SCAN barriers, none of them O₂'s, differed in VASP by 0.05 eV (root mean square; 4% of their mean), and the oxide ion's by 9%. Against the RPA at the same structures, 131 barriers of F, Cl, N₂ and the oxide ion differed by 8% in r²SCAN, 4% in HSE06, 5% in DD-PBE0 and 14% in HISS (root mean squares, over their mean of 1.3 eV). These defects' prefactors weren't tested, and nor was the harmonic approximation.", "lab_check": "We know of no measured barrier or rate that is surely this defect's, so these values are unchecked.", "cell": {"atoms": "In24 Ga12 Zn36 O90", "side_Å": 12.69, "film's_density_g/cm³": 6.06}, "site": "cell 3, site 130, an O that was chosen beside its cell's widest void", "charges": [{"charge": "0", "start": {"it_is": "a triplet O₂ molecule", "bonds": ["O–O at 1.227 Å"], "its_anions": [{"atom": "O", "its_metals_(and_how_many_O_each_has)": "In at 2.63 Å (5 O)", "Bader_charge_e": -0.18, "spin": 0.76}, {"atom": "O", "its_metals_(and_how_many_O_each_has)": "none", "Bader_charge_e": -0.06, "spin": 0.93}]}, "other_charges'_lowest_forms,_with_electrons_at_the_conduction_edge": {"−1": {"away_Å": 5.9, "over_this_start,_with_that_move_but_no_barrier_eV": {"r²SCAN": -0.47, "HSE06": -0.7, "DD-PBE0": -1.04, "HISS": -1.06, "HSE06, relaxed": -0.75}}, "−2": {"away_Å": 5.9, "over_this_start,_with_that_move_but_no_barrier_eV": {"r²SCAN": -0.85, "HSE06": -1.36, "DD-PBE0": -2.05, "HISS": -2.21, "HSE06, relaxed": -1.41}}}, "search": "12 relaxations at neighbouring places, 1 NEBs and 1 saddles, some of which may be the same", "hops": [{"hop": "O₂ moves to another place", "its_move_Å": 4.79, "saddles_on_the_way": 1, "film's_change": {"furthest_move": "O by 5.38 Å", "move_over_0.5_Å": "4 O", "bonds_broken": "1 In–O"}, "saddle": {"its_unstable_mode_moves_most": "O", "bonds": ["O–O at 1.240 Å"], "its_anions": [{"atom": "O", "its_metals_(and_how_many_O_each_has)": "Zn at 2.13 Å (3 O)", "Bader_charge_e": -0.2, "spin": 0.7}, {"atom": "O", "its_metals_(and_how_many_O_each_has)": "none", "Bader_charge_e": -0.05, "spin": 0.94}], "atoms_within_3.5_Å_of_the_moving_O_xyz": "O 0.00 0.00 0.00; O -0.10 1.16 -0.42; O -0.84 -0.83 -1.96; O 1.81 -0.27 1.48; O -0.74 1.17 2.07; Zn -1.92 1.51 0.63; Zn -0.24 -2.42 -1.07; Ga 0.64 -0.01 -2.63; Ga 1.13 1.56 1.99; O 2.13 -0.67 -1.88; O 1.03 -2.78 0.33; O 1.85 2.63 0.53; In 1.00 -2.15 2.33; In 2.82 -1.75 -0.16; O 0.79 1.81 -2.84", "imaginary_wavenumber_cm⁻¹": 92}, "end": {"it_is": "a triplet O₂ molecule", "bonds": ["O–O at 1.231 Å"], "its_anions": [{"atom": "O", "its_metals_(and_how_many_O_each_has)": "Zn at 2.17 Å (4 O)", "Bader_charge_e": -0.13, "spin": 0.79}, {"atom": "O", "its_metals_(and_how_many_O_each_has)": "Ga at 2.34 Å (4 O)", "Bader_charge_e": -0.14, "spin": 0.82}]}, "end_over_the_start_eV": {"r²SCAN": 0.5, "HSE06": 0.52, "DD-PBE0": 0.53, "HISS": 0.55, "HSE06, relaxed": 0.5}, "barrier_eV": {"r²SCAN": 1.61, "HSE06": 1.71, "DD-PBE0": 1.72, "HISS": 1.81, "HSE06, relaxed": 1.7}, "barrier's_range_across_methods": {"eV": 0.19, "percent_of_their_mean": 11}, "zero-point_change_eV": 0.01, "rates": {"100 °C": {"prefactor_THz": 11.0, "log10_of_the_rate_per_second": {"r²SCAN": -8.7, "HSE06": -10.1, "DD-PBE0": -10.2, "HISS": -11.3, "HSE06, relaxed": -10.0}, "range_in_decades": 2.6}, "250 °C": {"prefactor_THz": 12.0, "log10_of_the_rate_per_second": {"r²SCAN": -2.5, "HSE06": -3.4, "DD-PBE0": -3.5, "HISS": -4.3, "HSE06, relaxed": -3.3}, "range_in_decades": 1.8}, "400 °C": {"prefactor_THz": 13.0, "log10_of_the_rate_per_second": {"r²SCAN": 1.0, "HSE06": 0.3, "DD-PBE0": 0.2, "HISS": -0.4, "HSE06, relaxed": 0.3}, "range_in_decades": 1.4}}}], "notes": ["In r²SCAN, HSE06, DD-PBE0, HISS and relaxed HSE06, another charge's lowest form lies under the top of every hop that was found, so it may sooner change its charge in a film that has free electrons. Doing so in place may take more."]}], "note_on_the_runs": "A run of rough relaxations has up to four, with the time of all and the steps of the longest.", "run_times": ["rough r²SCAN relaxations of a search, in our DFT code, 3 runs (164 atoms): 859 to 1,104 s each on 8 vCPUs (AMD EPYC 9755).", "rough r²SCAN bands, with their saddles and descents, in our DFT code (164 atoms): 3,321 s on 8 vCPUs (AMD EPYC 9755).", "r²SCAN saddle search and single point, in our DFT code (164 atoms): 545 s on 16 vCPUs (AMD EPYC).", "single points in HSE06, DD-PBE0, HISS, with the search for lower states, in our DFT code, 2 runs (164 atoms): 4,267 to 4,610 s each on 32 vCPUs (AMD EPYC).", "HSE06 saddle search and single point, in our DFT code (164 atoms): 94 s on one H100.", "r²SCAN relaxation and single point, in our DFT code (164 atoms): 400 s on 16 vCPUs (AMD EPYC).", "HSE06 relaxation and single point, in our DFT code (164 atoms): 94 s on one H100.", "the whole cell's rough r²SCAN force constants, by finite differences, in our DFT code, 2 runs (164 atoms): 13,842 to 13,877 s each on 8 vCPUs (AMD EPYC)."]}